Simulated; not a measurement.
{"material": "Pm-3m KMnF₃(110) on Imma NiFe₂O₄(100) [spinel (110)]", "family": "junctions of semiconductors and insulators", "design": {"substrate": "NiFe2O4", "film": "KMnF3", "fit": 1}, "method": "One abrupt interface between two stoichiometric slabs in vacuum, at 0 K, with the film strained to the substrate. Indices are on the axes of each space group's standard setting. Each crystal was relaxed beforehand in r²SCAN+rVV10 in VASP. The learned potential PET-MAD ranked its faces and endings, and with D3 chose the arrangement, and but for magnetic metals and some other magnets set the film's thinning and inner displacements and each slab's far face, which DFT holds as they are. r²SCAN+rVV10 in our DFT code (PAW, 480 eV, dipole correction) relaxed up to 6 Å on each side of the interface, and the same atoms of each slab alone, for up to three pairs of endings. The values are those of the pair with the highest work of separation less the cost of its two cuts, which is the potential's less what the bare slabs gain in DFT. Band edges are those of the unstrained bulk crystals in HSE06, plus any spin–orbit shift from r²SCAN in VASP, lined up by the atoms' potentials in each slab's middle, and followed to the interface along any field there.", "check_against_measurements": {"summary": "The valence offsets were compared with published measurements on 103 pairs, whatever face was measured, and the conduction offsets on 40, many of them derived from measured gaps. They were 0.91 and 0.93 eV off (root mean square). Half of the valence offsets were within 0.38 eV, but 19 missed by over 1 eV, and the worst by 3.9 eV. Sorted afterwards, those with a face that is said to be made neutral by a partly filled plane, or with a warning of a field, did no better than predicting no change, and those with a gap of over 6 eV were about 1.2 eV off. The work and the dipole are unchecked. About a fifth of the library was added after this comparison: most of its magnets, ordered alloys and semimetals, every crystal of over 24 atoms, and those with Pr, Nd or a noble gas.", "properties": {"valence offset": {"bar": "missed, with a mean error in a change of 0.92 eV, against a bar of 0.35 and 1.76 for predicting no change", "least_change_taken_as_resolved": "0.95 eV"}, "conduction offset": {"bar": "missed, with a mean error in a change of 0.70 eV, against a bar of 0.35 and 1.42 for predicting no change", "least_change_taken_as_resolved": "0.95 eV"}}}, "known_limit": "Our DFT code often warns that a k-mesh, which is shifted off Γ, lacks the crystal's symmetry. For 107 bulk crystals with that warning, the HSE06 gaps were within 0.1 eV of VASP's. Its effect on the slabs is untested.", "warnings": ["HSE06 can miss a magnet's gap by over 1 eV. It makes those of iron(III)'s and chromium(III)'s oxides too wide, and those of manganese(II)'s compounds too narrow.", "Only one relative direction of the two magnets' spins was tried.", "NiFe₂O₄ is an ordered cell, which stands for a crystal whose mixed atoms are usually disordered.", "Nothing tests how far the two crystals would react in time, or whether this interface could be grown. Other faces, endings or oxygen contents can give very different values."], "caution": "Some of these results are doubtful; see the notes after them.", "substrate": {"formula": "NiFe2O4", "space_group": "Imma", "lattice_lengths_A": [5.864, 5.865, 8.24], "face": "(100)", "cells_in_the_ending": 1, "outer_planes_before_relaxing": "FeO₂, Ni₂Fe₂O₄ at 1.5 Å, Fe₂O₄ at 3.0 Å (the cut goes through a plane of Fe₂O₄, and leaves it partly filled, with FeO₂)", "on_the_relaxed_bare_face": "each element's outermost atom lies at a depth of 0.0 Å for O, 0.2 Å for Fe and 1.5 Å for Ni", "hse06_gap_eV": 2.51, "r2scan_rvv10_gap_without_spin_orbit_coupling_eV": 0.65, "spin_orbit_coupling_included": false, "bare_ionisation_energy_eV": 6.81, "bare_electron_affinity_eV": 4.3}, "film": {"formula": "KMnF3", "space_group": "Pm-3m", "lattice_lengths_A": [4.153, 4.153, 4.153], "face": "(110)", "cells_in_the_ending": 1, "outer_planes_before_relaxing": "F₂, K₂Mn₂F₂ at 1.5 Å, F₄ at 2.9 Å (the cut goes through a plane of F₄, and leaves it partly filled, with F₂)", "on_the_relaxed_bare_face": "each element's outermost atom lies at a depth of 0.0 Å for F, 1.1 Å for K and 1.1 Å for Mn", "space_group_note": "The group is that without the spins. The cell was relaxed in a magnetic order of lower symmetry.", "note": "The lattice lengths are the unstrained crystal's, and the bare levels the strained film's.", "hse06_gap_eV": 5.08, "r2scan_rvv10_gap_without_spin_orbit_coupling_eV": 3.21, "spin_orbit_coupling_included": false, "bare_ionisation_energy_eV": 6.7, "bare_electron_affinity_eV": 1.62}, "fit": "1 cell of KMnF₃(110) on 1 of NiFe₂O₄(100), with [1-10] along [010], in 48.3 Å² and 182 atoms; the film is strained by −0.1% and −0.8% in the plane and +0.5% along its normal", "values": {"valence_offset_eV": -0.35, "conduction_offset_eV": 2.21, "work_of_separation_J_per_m2": 1.79, "shortest_distance_across_A": 1.94, "interface_dipole_eV": -0.46, "alignment": "straddling (type I), with the lower conduction edge in NiFe₂O₄ and the higher valence edge in NiFe₂O₄"}, "standard_errors": {"valence_offset_eV": 0.07, "conduction_offset_eV": 0.07, "interface_dipole_eV": 0.07}, "definitions": {"valence_offset_eV": "The film's valence edge less the substrate's.", "conduction_offset_eV": "The film's conduction edge less the substrate's.", "work_of_separation_J_per_m2": "The energy to part the interface into two relaxed slabs, with the film still strained.", "shortest_distance_across_A": "The shortest distance between an atom of the substrate and one of the film.", "interface_dipole_eV": "How far joining raises the film's levels against the substrate's, from where a common vacuum level puts them.", "standard_errors": "Rough allowances for tied endings, a field in a slab, charge in r²SCAN's bands or a semimetal's gap on the k-mesh. They aren't statistical, and leave out the method's own error."}, "search": ["the learned potential PET-MAD, with D3's dispersion, relaxed 32 placings, and has a work of separation of 2.17 J/m² for this one", "NiFe₂O₄ ends, before relaxing and in one cell of its face, in FeO₂, Ni₂Fe₂O₄ at 1.5 Å, Fe₂O₄ at 3.0 Å (the cut goes through a plane of Fe₂O₄, and leaves it partly filled, with FeO₂)", "KMnF₃ ends, before relaxing and in one cell of its face, in F₂, K₂Mn₂F₂ at 1.5 Å, F₄ at 2.9 Å (the cut goes through a plane of F₄, and leaves it partly filled, with F₂)", "NiFe₂O₄'s indices are on its ordered cell's axes, and its (100) is the (110) face of its parent spinel", "the potential has no spin, and was given Mg in place of Ni, Ga in place of Fe and Zn in place of Mn"], "other_endings": [], "bonding": "shortest distance across 1.94 Å (F–Fe, the film's atom first); contacts within 1.17 times their covalent radii and 0.7 Å of both atoms' shortest: F–Fe 4.1 per nm² at 1.94–2.12 Å, Mn–O 4.1 per nm² at 1.96–2.00 Å, K–O 2.1 per nm² at 2.73 Å", "magnetism": ["bulk NiFe₂O₄ is ferrimagnetic, with 1.5 µB on Ni, 4.0 µB on Fe and 3.8 µB on Fe (opposed) and 2.0 µB for each formula unit, which came lowest from 7 collinear starts in VASP's r²SCAN before it was relaxed, by 57 meV for each magnetic atom; longer and non-collinear orders weren't tried, and the real crystal's may differ", "in our DFT code's spheres, which differ from VASP's, its magnetic atoms nearest the interface have 3.6 µB on Fe, against 3.4 µB on Fe at the bare face; inside the slab they have 3.5 to 3.8 µB on Fe and 1.6 µB on Ni", "bulk KMnF₃ is antiferromagnetic, with 4.6 µB on Mn, which came lowest from 4 collinear starts in VASP's r²SCAN before it was relaxed, by 16 meV for each magnetic atom; longer and non-collinear orders weren't tried, and the real crystal's may differ", "in our DFT code's spheres, which differ from VASP's, its magnetic atoms nearest the interface have 4.0 µB on Mn, against 4.0 µB on Mn at the bare face; inside the slab they have 4.2 µB on Mn", "KMnF₃'s cells are counted as magnetic ones, and its slab's moments needn't cancel", "with spins started as in the bulk, the joined cell has 32.0 µB, and its parts 32.0"], "moments_of_the_structures_atoms_bohr_magnetons": [0.06, 3.33, 0.25, 1.54, 1.54, -3.25, -3.5, 0.04, 0.06, 0.04, 0.06, 0.04, 0.11, 3.68, 3.72, -0.02, 0.1, 1.55, 1.55, -3.52, -3.49, 0.12, 0.06, 0.12, 0.06, 0.04, 0.04, 3.8, 3.8, 0.04, 0.02, 1.55, 1.55, -3.52, -3.53, 0.1, 0.11, 0.1, 0.11, 0.04, 0.04, 3.81, 3.81, 0.04, 0.04, 1.55, 1.55, -3.52, -3.52, 0.11, 0.1, 0.11, 0.1, 0.04, 0.04, 3.81, 3.81, 0.04, 0.04, 1.55, 1.55, -3.52, -3.52, 0.11, 0.1, 0.11, 0.1, 0.04, 0.04, 3.81, 3.81, 0.04, 0.04, 1.55, 1.55, -3.52, -3.53, 0.1, 0.11, 0.1, 0.11, 0.03, 0.05, 3.8, 3.8, 0.04, 0.05, 1.55, 1.55, -3.54, -3.5, 0.13, 0.06, 0.13, 0.06, 0.08, -0.03, 3.74, 3.71, 0.09, 0.05, 1.56, 1.58, -3.49, -3.47, 0.01, 0.09, 0.03, 0.13, 0.19, 3.58, 0.05, 0.06, -0.06, -0.0, 3.84, -0.0, -0.0, -3.84, 0.0, 0.0, -0.01, -0.0, 0.01, -0.0, 4.08, -0.0, 0.0, -4.08, 0.0, -0.0, -0.0, 0.0, 0.0, -0.0, 4.15, -0.0, -0.0, -4.15, 0.0, -0.0, -0.0, 0.0, 0.0, -0.0, 4.15, -0.0, 0.0, -4.15, 0.0, -0.0, -0.0, 0.0, 0.0, -0.0, 4.15, -0.0, -0.0, -4.15, 0.0, -0.0, -0.0, 0.0, 0.0, -0.0, 4.13, 0.0, 0.0, -4.14, 0.0, -0.0, 0.0, 0.01, 0.0, 0.0, 4.03, 0.0, 0.0, -3.96, 0.05, 0.03, -0.06], "structure": {"cell_A": [[5.865, 0.0, 0.0], [0.0, 8.24, 0.0], [0.0, 0.0, 57.6]], "symbols": "O Fe O Ni Ni Fe Fe O O O O O O Fe Fe O O Ni Ni Fe Fe O O O O O O Fe Fe O O Ni Ni Fe Fe O O O O O O Fe Fe O O Ni Ni Fe Fe O O O O O O Fe Fe O O Ni Ni Fe Fe O O O O O O Fe Fe O O Ni Ni Fe Fe O O O O O O Fe Fe O O Ni Ni Fe Fe O O O O O O Fe Fe O O Ni Ni Fe Fe O O O O O Fe O F F K Mn F K Mn F F F F F K Mn F K Mn F F F F F K Mn F K Mn F F F F F K Mn F K Mn F F F F F K Mn F K Mn F F F F F K Mn F K Mn F F F F F K Mn F K Mn F F F", "substrate_atoms": 112, "positions_from_the_learned_potential_A": [[1.46, 0.15, 7.05], [1.47, 1.89, 7.3], [1.47, 3.67, 7.15], [2.81, 4.22, 8.56], [0.12, 4.22, 8.56], [4.4, 1.18, 8.99], [1.46, 7.28, 8.54], [2.94, 6.17, 8.64], [2.91, 2.11, 8.64], [5.85, 6.17, 8.64], [0.02, 2.11, 8.64], [4.4, 4.18, 9.87], [1.46, 4.0, 10.04], [4.4, 6.18, 9.88], [1.46, 2.09, 10.15], [4.4, 8.12, 10.17], [1.47, 0.17, 10.11], [0.02, 8.2, 11.55], [2.91, 8.2, 11.55], [1.47, 5.12, 11.53], [4.4, 3.23, 11.5], [0.06, 2.06, 11.54], [5.75, 6.16, 11.53], [2.88, 2.06, 11.54], [3.04, 6.16, 11.53], [1.47, 0.07, 12.94], [4.4, 8.17, 12.94], [1.47, 2.06, 13.0], [4.4, 6.18, 13.0], [1.47, 4.05, 13.05], [4.4, 4.19, 13.05], [2.93, 4.12, 14.46], [5.87, 4.12, 14.46], [4.4, 1.01, 14.46], [1.47, 7.23, 14.46], [3.01, 6.16, 14.46], [2.85, 2.08, 14.46], [5.79, 6.16, 14.46], [0.08, 2.08, 14.46], [4.4, 4.19, 15.87], [1.47, 4.05, 15.87], [4.4, 6.18, 15.93], [1.47, 2.06, 15.93], [4.4, 8.17, 15.99], [1.47, 0.07, 15.99], [0.0, 0.0, 17.39], [2.93, 0.0, 17.39], [1.47, 5.13, 17.39], [4.4, 3.11, 17.39], [0.08, 2.04, 17.39], [5.79, 6.2, 17.39], [2.85, 2.04, 17.39], [3.01, 6.2, 17.39], [1.47, 0.07, 18.8], [4.4, 8.17, 18.8], [1.47, 2.06, 18.86], [4.4, 6.18, 18.86], [1.47, 4.05, 18.92], [4.4, 4.19, 18.92], [2.93, 4.12, 20.33], [0.0, 4.12, 20.33], [4.4, 1.01, 20.33], [1.47, 7.23, 20.33], [3.01, 6.16, 20.33], [2.85, 2.08, 20.33], [5.79, 6.16, 20.33], [0.08, 2.08, 20.33], [4.4, 4.19, 21.73], [1.47, 4.05, 21.73], [4.4, 6.18, 21.79], [1.47, 2.06, 21.79], [4.4, 8.17, 21.85], [1.47, 0.07, 21.85], [0.0, 0.0, 23.26], [2.93, 0.0, 23.26], [1.47, 5.13, 23.26], [4.4, 3.11, 23.26], [0.08, 2.04, 23.26], [5.79, 6.2, 23.26], [2.85, 2.04, 23.26], [3.01, 6.2, 23.26], [1.47, 0.07, 24.67], [4.4, 8.17, 24.67], [1.47, 2.06, 24.72], [4.4, 6.18, 24.72], [1.47, 4.05, 24.78], [4.4, 4.19, 24.78], [2.93, 4.1, 26.18], [5.86, 4.1, 26.18], [4.4, 0.98, 26.21], [1.47, 7.31, 26.21], [3.01, 6.18, 26.16], [2.83, 2.05, 26.19], [5.79, 6.18, 26.17], [0.1, 2.05, 26.19], [4.4, 4.28, 27.59], [1.46, 4.01, 27.59], [4.4, 6.23, 27.57], [1.46, 2.06, 27.8], [4.41, 8.13, 27.73], [1.47, 0.07, 27.77], [0.02, 0.03, 29.21], [2.95, 0.07, 29.17], [1.45, 5.12, 29.01], [4.4, 3.08, 29.03], [0.03, 2.03, 29.11], [5.79, 6.17, 29.11], [2.89, 2.05, 29.08], [2.97, 6.19, 29.03], [4.42, 7.85, 30.59], [4.3, 5.98, 30.34], [4.49, 4.17, 30.6], [2.19, 4.04, 50.55], [2.19, 8.16, 50.55], [0.91, 6.1, 49.5], [3.6, 4.04, 49.32], [3.87, 1.98, 49.34], [0.91, 1.98, 49.5], [3.6, 8.16, 49.32], [3.88, 6.1, 49.34], [5.25, 8.16, 48.21], [2.28, 8.16, 47.83], [5.25, 4.04, 48.21], [2.28, 4.04, 47.82], [3.66, 1.98, 46.57], [0.68, 8.16, 46.62], [0.65, 6.1, 46.6], [3.65, 6.1, 46.57], [0.68, 4.04, 46.62], [0.65, 1.98, 46.6], [2.15, 4.04, 45.22], [5.08, 4.04, 45.22], [2.15, 8.16, 45.22], [5.08, 8.16, 45.22], [0.68, 6.1, 43.74], [3.61, 4.04, 43.74], [3.61, 1.98, 43.74], [0.68, 1.98, 43.74], [3.61, 8.16, 43.74], [3.61, 6.1, 43.74], [5.08, 8.16, 42.26], [2.15, 8.16, 42.26], [5.08, 4.04, 42.26], [2.15, 4.04, 42.26], [3.61, 1.98, 40.79], [0.68, 8.16, 40.79], [0.68, 6.1, 40.79], [3.61, 6.1, 40.79], [0.68, 4.04, 40.79], [0.68, 1.98, 40.79], [2.15, 4.04, 39.31], [5.08, 4.04, 39.31], [2.15, 8.16, 39.31], [5.08, 8.16, 39.31], [0.68, 6.1, 37.84], [3.61, 4.04, 37.84], [3.61, 1.98, 37.84], [0.68, 1.98, 37.84], [3.61, 8.16, 37.84], [3.61, 6.1, 37.84], [5.08, 8.16, 36.36], [2.15, 8.16, 36.36], [5.08, 4.04, 36.36], [2.15, 4.04, 36.36], [3.63, 1.97, 35.06], [0.69, 8.19, 34.99], [0.66, 6.11, 35.02], [3.64, 6.09, 35.06], [0.68, 4.03, 34.98], [0.72, 1.98, 34.98], [2.12, 4.1, 33.54], [5.11, 4.01, 33.55], [2.21, 8.06, 33.59], [5.15, 8.18, 33.54], [0.79, 6.22, 32.38], [3.56, 3.89, 32.24], [3.38, 1.96, 32.37], [0.67, 2.17, 31.8], [3.61, 0.02, 32.24], [3.58, 6.03, 32.22], [1.52, 8.15, 30.58], [1.6, 4.43, 30.7]], "relaxed_positions_A": [[1.46, 0.15, 7.05], [1.47, 1.89, 7.3], [1.47, 3.67, 7.15], [2.81, 4.22, 8.56], [0.12, 4.22, 8.56], [4.4, 1.18, 8.99], [1.46, 7.28, 8.54], [2.94, 6.17, 8.64], [2.91, 2.11, 8.64], [5.85, 6.17, 8.64], [0.02, 2.11, 8.64], [4.4, 4.18, 9.87], [1.46, 4.0, 10.04], [4.4, 6.18, 9.88], [1.46, 2.09, 10.15], [4.4, 8.12, 10.17], [1.47, 0.17, 10.11], [0.02, 8.2, 11.55], [2.91, 8.2, 11.55], [1.47, 5.12, 11.53], [4.4, 3.23, 11.5], [0.06, 2.06, 11.54], [5.75, 6.16, 11.53], [2.88, 2.06, 11.54], [3.04, 6.16, 11.53], [1.47, 0.07, 12.94], [4.4, 8.17, 12.94], [1.47, 2.06, 13.0], [4.4, 6.18, 13.0], [1.47, 4.05, 13.05], [4.4, 4.19, 13.05], [2.93, 4.12, 14.46], [5.87, 4.12, 14.46], [4.4, 1.01, 14.46], [1.47, 7.23, 14.46], [3.01, 6.16, 14.46], [2.85, 2.08, 14.46], [5.79, 6.16, 14.46], [0.08, 2.08, 14.46], [4.4, 4.19, 15.87], [1.47, 4.05, 15.87], [4.4, 6.18, 15.93], [1.47, 2.06, 15.93], [4.4, 8.17, 15.99], [1.47, 0.07, 15.99], [0.0, 0.0, 17.39], [2.93, 0.0, 17.39], [1.47, 5.13, 17.39], [4.4, 3.11, 17.39], [0.08, 2.04, 17.39], [5.79, 6.2, 17.39], [2.85, 2.04, 17.39], [3.01, 6.2, 17.39], [1.47, 0.07, 18.8], [4.4, 8.17, 18.8], [1.47, 2.06, 18.86], [4.4, 6.18, 18.86], [1.47, 4.05, 18.92], [4.4, 4.19, 18.92], [2.93, 4.12, 20.33], [0.0, 4.12, 20.33], [4.4, 1.01, 20.33], [1.47, 7.23, 20.33], [3.01, 6.16, 20.33], [2.85, 2.08, 20.33], [5.79, 6.16, 20.33], [0.08, 2.08, 20.33], [4.4, 4.19, 21.73], [1.47, 4.05, 21.73], [4.4, 6.18, 21.79], [1.47, 2.06, 21.79], [4.4, 8.17, 21.85], [1.47, 0.07, 21.85], [0.0, 0.0, 23.26], [2.93, 0.0, 23.26], [1.47, 5.13, 23.26], [4.4, 3.11, 23.26], [0.08, 2.04, 23.26], [5.79, 6.2, 23.26], [2.85, 2.04, 23.26], [3.01, 6.2, 23.26], [1.47, 0.07, 24.67], [4.4, 8.17, 24.67], [1.47, 2.06, 24.72], [4.4, 6.18, 24.72], [1.47, 4.05, 24.78], [4.4, 4.19, 24.78], [2.94, 4.09, 26.18], [5.88, 4.09, 26.18], [4.42, 1.03, 26.19], [1.49, 7.26, 26.19], [3.01, 6.16, 26.18], [2.86, 2.07, 26.18], [5.83, 6.16, 26.17], [0.11, 2.07, 26.2], [4.42, 4.2, 27.58], [1.48, 4.02, 27.6], [4.44, 6.17, 27.54], [1.52, 2.03, 27.83], [4.46, 8.14, 27.7], [1.52, 0.04, 27.76], [0.06, -0.01, 29.13], [3.02, 0.01, 29.1], [1.49, 5.09, 29.07], [4.46, 3.05, 29.09], [0.09, 1.98, 29.12], [5.86, 6.19, 29.1], [2.96, 2.0, 29.09], [2.99, 6.19, 29.04], [4.52, 7.96, 30.56], [4.37, 6.06, 30.31], [4.58, 4.2, 30.59], [2.06, 4.07, 50.79], [2.06, 8.19, 50.79], [0.78, 6.13, 49.74], [3.47, 4.07, 49.56], [3.75, 2.01, 49.58], [0.78, 2.01, 49.74], [3.47, 8.19, 49.56], [3.75, 6.13, 49.58], [5.12, 8.19, 48.45], [2.15, 8.19, 48.07], [5.12, 4.07, 48.45], [2.15, 4.07, 48.07], [3.53, 2.01, 46.82], [0.56, 8.19, 46.86], [0.52, 6.13, 46.85], [3.53, 6.13, 46.81], [0.56, 4.07, 46.86], [0.52, 2.01, 46.85], [2.02, 4.07, 45.46], [4.95, 4.07, 45.46], [2.02, 8.19, 45.46], [4.95, 8.19, 45.46], [0.55, 6.13, 43.98], [3.49, 4.07, 43.98], [3.49, 2.01, 43.98], [0.55, 2.01, 43.98], [3.49, 8.19, 43.98], [3.49, 6.13, 43.98], [4.95, 8.19, 42.51], [2.02, 8.19, 42.51], [4.95, 4.07, 42.51], [2.02, 4.07, 42.51], [3.49, 2.01, 41.03], [0.55, 8.19, 41.03], [0.55, 6.13, 41.03], [3.49, 6.13, 41.03], [0.55, 4.07, 41.03], [0.55, 2.01, 41.03], [2.02, 4.07, 39.56], [4.95, 4.07, 39.56], [2.02, 8.19, 39.56], [4.95, 8.19, 39.56], [0.55, 6.13, 38.08], [3.49, 4.07, 38.08], [3.49, 2.01, 38.08], [0.55, 2.01, 38.08], [3.49, 8.19, 38.08], [3.49, 6.13, 38.08], [4.95, 8.19, 36.61], [2.02, 8.19, 36.61], [4.95, 4.07, 36.61], [2.02, 4.07, 36.61], [3.5, 2.0, 35.16], [0.56, 8.21, 35.11], [0.47, 6.14, 35.18], [3.52, 6.12, 35.16], [0.55, 4.06, 35.12], [0.63, 2.01, 35.17], [2.07, 4.25, 33.73], [4.98, 4.0, 33.6], [2.11, 8.02, 33.73], [5.0, 8.27, 33.57], [0.68, 6.2, 32.48], [3.4, 3.98, 32.2], [3.15, 2.01, 32.48], [0.49, 2.09, 31.82], [3.42, 0.05, 32.15], [3.58, 6.11, 32.28], [1.65, 8.13, 30.72], [1.69, 4.37, 30.85]], "largest_force_eV_per_A": 0.056}, "notes_on_the_results": {"warnings": ["NiFe₂O₄'s bare levels, and so the dipole, are those of its partly filled plane, and may be far from a real surface's. So may the line-up, where the crystals hardly bond.", "The slab of KMnF₃ carries a field, by which its levels are put 0.46 eV higher at the interface than in its middle. The values are less sure for that.", "KMnF₃'s bare levels, and so the dipole, are those of its partly filled plane, and may be far from a real surface's. So may the line-up, where the crystals hardly bond."]}, "run_times": ["structure search with the learned potential PET-MAD and D3 (182 atoms): 414 s on 16 vCPUs (AMD EPYC).", "r²SCAN+rVV10 potentials and edges of a bulk crystal in our DFT code, 2 runs (10 to 14 atoms): 7 to 14 s each on 16 vCPUs (AMD EPYC).", "HSE06 band edges of a bulk crystal in our DFT code, 2 runs (10 to 14 atoms): 34 to 36 s each on 16 vCPUs (AMD EPYC, Intel Xeon).", "r²SCAN+rVV10 relaxation of a slab in our DFT code, 4 runs (70 to 182 atoms): 297 to 3,797 s each on 16 vCPUs (Intel Xeon).", "r²SCAN+rVV10 single point of a slab in our DFT code (182 atoms): 718 s on 60 vCPUs (Intel Xeon).", "r²SCAN+rVV10 single point of a slab in our DFT code, 2 runs (70 to 112 atoms): 109 to 262 s each on 16 vCPUs (Intel Xeon)."]}